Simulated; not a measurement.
{"property": "binding of a point defect to a dislocation", "host": "Au", "host_structure": "fcc", "dislocation": "1/2⟨110⟩ 60° dislocation", "burgers_vector": "1/2⟨110⟩, 2.89 Å long", "line": "⟨110⟩", "glide_plane": "{111}", "defect": "Ge in place of Au", "series": ["Substitutes for Au, and its vacancy, at the 1/2⟨110⟩ 60° dislocation in Au, by defect", "Ge in place of Au at the dislocations of Au, by dislocation", "Substitutional Ge at the 1/2⟨110⟩ 60° dislocation in fcc elements, by host"], "definition": "The defect's energy in the perfect crystal less that at its best place found at the core, each over the same cell without it, so that a positive value means attraction. The defect is defined by the atoms added and removed, and may take any shape.", "cell": "A periodic cell of 630 atoms, 8.7 Å long along the line, has two straight dislocations of opposite sign. Each lies 22 Å from the nearest other, and the cell was strained to cancel its mean normal stresses across the line, which leaves shear stresses of up to 0.6 GPa. Like dislocations repeat every 44 Å on a glide plane, which makes a split or spread core narrower than a lone one. One dislocation takes the defect.", "method": "Plane-wave PAW DFT in our DFT code, at 0 K, with no vibrations or spin–orbit coupling. Every run has a cutoff of 330 eV (the middle of its fade, and below the program's default for many elements), with our DFT code's larger frozen core for Au, and Gaussian smearing of 0.25 eV. PBEsol relaxed the structures, at its own lattice. The values in r²SCAN and RPBE are single points on those, scaled to each one's own volume. Each supercell's energy follows our DFT code's search for lower electronic states, magnetic ones included. The reference is a perfect supercell of 243 atoms with the same length along the line. Forces are under 0.02 eV/Å, with the atoms over 12 Å across the line from the defect held, on a 1×1×2 k-mesh that is shifted by a quarter step. Half-shifted meshes of 2×2×7 and 3×3×7 in the two cells, run from the same moments with no new search, change PBEsol's binding by -0.08 eV, which is added to each method's value. They also decide between places within 0.08 eV.", "search": "At the core the learned potential PET-MAD made 41 relaxations, from unlike sites and from random leaps. DFT relaxed 5 structures: the lowest of those and some sites picked for their strain or bonding. The perfect crystal was searched likewise, with 1 in DFT.", "known_errors": "This kind of calculation narrowly missed its check against measurements. r²SCAN gave 9 of 13 bindings within a factor of 1.5 (median error 18%), while H in Al, N in Fe, O in Ta and Ag in Al were 36 to 70% too weak. Differences between like cases had 13 of 16 signs right, but a median error of 53%, where 50% was allowed. That covers only the hosts Al, Fe, Ni, Cu, Ag, Ta and W. In a test with embedded-atom potentials, this cell bound a vacancy 15% more strongly in Al and 26% more strongly in Cu than a cell over twice as wide. In 5 DFT repeats, a line at least half as long again changed the binding by 0.015 eV (3%) on average. In 11 random cases, a search twice as wide and from another seed changed none by over 0.03 eV (3%). On nine bindings in Al, Cu, Mo and W, eight of them in smaller cells, r²SCAN in VASP differed by 0.012 eV (2%) on average, and by at most 0.035 eV (9%). On 27 in Al, Nb and Ta it differed by 0.029 eV (4%) on average, and most for Fe, whose moments differed too: by 0.12 eV (14%) in Ta, and by 0.23 eV in Nb, where our DFT code found no binding. In 58 tests of r²SCAN, PBEsol and RPBE on small cells, these settings gave forces within 0.5% of those at 600 eV with the default cores.", "doubts": ["Some of these results are doubtful; see the notes after them."], "binding_energy_eV": {"PBEsol": 0.16, "r²SCAN": 0.13, "RPBE": 0.06}, "agreement": "All find attraction. They span 0.10 eV, or 86% of their mean size.", "by_place": {"about": "PBEsol's binding at each unlike place that it relaxed, on the relaxations' mesh, plus the finer meshes' change of the best place's binding. So the other rows can be 0.1 eV off.", "columns": ["x from the core's middle (Å)", "y", "the clean site's volume (% over the crystal's)", "nearest atoms", "binding (eV)"], "rows": [[6.1, -0.2, 0.0, "11 Au at 2.67–2.99 Å", 0.16], [-3.2, 2.2, 4.7, "12 Au at 2.76–3.23 Å", 0.12], [-3.5, -0.2, -1.3, "11 Au at 2.71–3.04 Å", 0.09], [-5.8, -0.2, -1.2, "11 Au at 2.71–3.04 Å", 0.07], [-15.5, 0.1, -0.1, "12 Au at 2.81–2.96 Å", -0.02, "between the dislocations"]]}, "structures_in_PBEsol": {"about": "Of the main states. Atoms are given in Å from the guest, with z along the line, and at the core y normal to {111}. The crystal's nearest neighbours are 2.89 Å apart. A Löwdin charge depends on its basis, and suits only a comparison of the two places.", "clean_core": {"atoms_unlike_the_crystal's_by_common_neighbour_analysis_in_2.89_ang_of_line": {"hcp": 7, "other": 5}}, "at_the_core": {"ang_from_the_core's_middle": 6.1, "side": "the extra half-plane's (compressed)", "clean_site's_Voronoi_volume_percent_over_the_crystal's": 0.0, "nearest_atoms": "11 Au at 2.67–2.99 Å", "ang_off_its_site": 0.05, "host_atoms_that_moved_over_0.3_bonds": 0, "Lowdin_charge_e": -0.78, "moment_added_to_the_cell_muB": 0.0, "atoms": ["Ge 0.00 0.00 0.00", "Au -2.35 -0.03 -1.27", "Au 2.39 0.06 1.21", "Au 1.22 2.35 -0.61", "Au -1.47 2.34 0.39", "Au 0.03 -0.04 -2.88", "Au 0.02 -0.04 2.88", "Au -2.40 -0.04 1.61", "Au 0.89 -2.39 1.38", "Au -1.54 -2.46 0.03", "Au 0.90 -2.40 -1.50", "Au 2.48 0.04 -1.66", "Au 1.25 2.42 2.30", "Au -1.47 2.37 -2.51", "Au -1.54 -2.46 -2.85", "Au 3.35 -2.31 -0.17", "Au -1.54 -2.46 2.92", "Au -1.46 2.36 3.27"]}, "in_the_perfect_crystal": {"nearest_atoms": "12 Au at 2.87–2.89 Å", "ang_off_its_site": 0.0, "host_atoms_that_moved_over_0.3_bonds": 0, "Lowdin_charge_e": -0.76, "moment_added_to_the_cell_muB": 0.0, "atoms": ["Ge 0.00 0.00 0.00", "Au 0.00 0.00 -2.87", "Au 0.00 0.00 2.88", "Au -1.66 -2.35 0.01", "Au 0.83 -2.35 -1.44", "Au 1.66 2.35 0.00", "Au -0.83 2.35 1.44", "Au -2.50 0.00 -1.44", "Au 2.50 0.00 1.44", "Au -0.83 2.36 -1.44", "Au 0.83 -2.36 1.45", "Au 2.50 0.00 -1.45", "Au -2.50 0.00 1.45", "Au -1.66 -2.35 -2.88", "Au 1.66 2.35 2.89", "Au 3.34 -2.35 0.00", "Au -3.34 2.36 0.00", "Au 1.67 2.36 -2.89", "Au -1.67 -2.36 2.90"]}}, "notes_on_the_results": {"doubts": ["The other methods borrow the main one's correction for the k-mesh. For this guest their difference from it changes between perfect supercells, so their bindings may be a tenth or more off."]}, "run_times": ["PBEsol relaxation of the host alone in the dipole's cell, with a search for lower electronic states, in our DFT code (630 atoms): 240 s on one H200.", "a search of a defect's sites and shapes, with the learned potential PET-MAD, 2 runs (243 to 630 atoms): 103 to 107 s each on 16 vCPUs (AMD EPYC, Intel Xeon).", "PBEsol relaxation of the defect in the dipole's cell, with a search for lower electronic states, in our DFT code, 5 runs (630 atoms): 160 to 179 s each on one H100.", "PBEsol single point of the host alone in the dipole's cell, on a finer mesh, in our DFT code (630 atoms): 78 s on one H200.", "PBEsol single point of the defect in the dipole's cell, on a finer mesh, in our DFT code, 3 runs (630 atoms): 157 to 161 s each on one H100.", "r²SCAN single point of the defect in the dipole's cell, with a search for lower electronic states, in our DFT code (630 atoms): 232 s on one H100.", "r²SCAN single point of the host alone in the dipole's cell, with a search for lower electronic states, in our DFT code (630 atoms): 214 s on one H100.", "RPBE single point of the defect in the dipole's cell, with a search for lower electronic states, in our DFT code (630 atoms): 144 s on one H100.", "RPBE single point of the host alone in the dipole's cell, with a search for lower electronic states, in our DFT code (630 atoms): 135 s on one H100.", "PBEsol relaxation of the host alone in the perfect supercell, with a search for lower electronic states, in our DFT code (243 atoms): 644 s on 16 vCPUs (AMD EPYC).", "PBEsol relaxation of the defect in the perfect supercell, with a search for lower electronic states, in our DFT code (243 atoms): 27 s on one H100.", "PBEsol single point of the host alone in the perfect supercell, on a finer mesh, in our DFT code (243 atoms): 26 s on one H100.", "PBEsol single point of the defect in the perfect supercell, on a finer mesh, in our DFT code (243 atoms): 28 s on one H100.", "r²SCAN single point of the defect in the perfect supercell, with a search for lower electronic states, in our DFT code (243 atoms): 34 s on one H100.", "r²SCAN single point of the host alone in the perfect supercell, with a search for lower electronic states, in our DFT code (243 atoms): 846 s on 16 vCPUs (AMD EPYC).", "RPBE single point of the defect in the perfect supercell, with a search for lower electronic states, in our DFT code (243 atoms): 23 s on one H100.", "RPBE single point of the host alone in the perfect supercell, with a search for lower electronic states, in our DFT code (243 atoms): 603 s on 16 vCPUs (AMD EPYC)."]}